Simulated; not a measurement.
{"subject": "Diffusion of S along the Σ17 (410)[001] symmetric tilt boundary of Cu (fcc)", "series": ["Solutes and the host's own atoms diffusing along the Σ17 (410)[001] symmetric tilt boundary of Cu (fcc), in which the moving element changes", "Diffusion of S along grain boundaries of Cu (fcc), in which the boundary changes", "Diffusion of S along the Σ17 (410)[001] symmetric tilt boundary of metals, in which the host changes"], "method": "Plane-wave PAW r²SCAN, at a cutoff of 450 eV, with no spin–orbit coupling, zero-point energy, tunnelling or entropy. The periodic cell has 162 sites and one defect, 9.1 Å from its images. Its size is fixed, as are the atoms at its second boundary, 12.0 Å away. The perfect crystal's cell has 108 sites, and meshes that are about as dense. A learned potential proposed the defect's forms and the hops between them, some of several atoms at once, within about 4.5 Å of the boundary. An optimiser of ours then relaxed on r²SCAN's forces the forms that might be lowest, and the forms and saddles of the lowest routes, aiming at 0.03 eV/Å, on 4 k-points and with a Gaussian smearing of 0.25 eV. Those runs had no spin. It passed by those of the host's hops that the potential, corrected by the case's DFT results, put about 0.3 eV or more under their route's top. Hops in which atoms pass from site to site in a ring round the cell were left out. Each relaxed hop was traced from end to end, in steps that move no atom by more than about 1 Å, so a short one may have no points but its ends and its top. No frequencies were calculated. Each energy is a single point on 32 k-points, with a search for lower electronic states, extrapolated from a smearing of 0.15 eV. There the program solves a few k-points and interpolates to the rest, and the search's trials take a coarser mesh. The other methods are such single points on r²SCAN's deciding structures, on 32 k-points, scaled to their own volume of Cu: PBEsol (360 eV, lengths × 0.9964) and RPBE (360 eV, lengths × 1.0269). Lengths, charges and moments are r²SCAN's. A route is a chain of hops that carries S on without end, at least partly along the named direction, and its migration barrier is its highest point over that defect's lowest form. A guest and its vacancy or extra atom travel together, within about half the cell's width, so routes on which they part are left out. Each activation energy counts from the lowest state in its own cell, so where the boundary binds the mover it can have a higher one than the crystal and still carry more. An activation energy adds the cost of forming that defect from the lowest state of S in the same cell, with the host's atoms taken from or given to the perfect crystal.", "known_errors": "In random cases without a gap, a second search, twice as hard and on another potential, changed the easiest direction's value by 0.03 eV on average (2% of the mean value), and by over 0.1 eV in 4 of 32, and the other direction's by 0.02 eV on average (1% of the mean value), and by over 0.1 eV in 3 of 32. In tests, mostly of metals' grain boundaries, a new search in a cell of about twice the area changed the easiest direction's value by 0.15 eV on average (8% of the mean value), and by over 0.1 eV in 7 of 12, and the other direction's by 0.13 eV on average (6% of the mean value), and by over 0.1 eV in 3 of 11. One ordered boundary or interface at 0 K isn't a real one, which is more disordered and has many routes.", "lab_check": "This sort missed its lab check, of activation energies in metals. Differences between guests in one metal were off by 0.41 eV, or 148% of their measured size. Differences between metals' self-diffusion were off by 0.50 eV, or 54% of their measured size. Most guests' measurements are of the triple product, which includes segregation, and were compared with the route's top over the guest in the perfect crystal. The median of three of our higher-energy boundaries stood for a polycrystal. Each was taken in its easiest direction, though a real polycrystal needs the harder ones too.", "clean_boundary": {"method": "r²SCAN", "crystal": "fcc", "sigma": 17, "disorientation_deg": 28.07, "energy_J_m2": 0.984, "excess_volume_A": 0.25, "work_of_separation_J_m2": 2.79, "roomiest_hole_radius_A": 2.03, "roomiest_hole_radius_in_the_bulk_A": 1.79, "repeat_in_coincidence_cells": 1, "found_by": "A search of 1,750 trials on interatomic potentials, ranked by the learned PET-MAD, varied the grains' slide, the boundary's number of atoms and its repeat, at the crystal's composition. r²SCAN relaxed the lowest candidates, and this is the lowest of those that ended soundly, or the simplest that ties with it."}, "doubts": ["Some of these results are doubtful; see the notes after them."], "in_the_perfect_crystal": [{"defect": "S on a site", "searched": {"PET-MAD": {"starts": 5, "forms": 1}, "r²SCAN": {"forms": 1}}, "forms": [{"form": "A", "S": {"neighbours_A": {"Cu": [2.55, 2.55, 2.55, 2.56, 2.56, 2.56, 2.56, 2.56, 2.57, 2.57, 2.57, 2.57]}, "next_atom_beyond_those_A": 3.59, "Voronoi_volume_A3": 11.9, "from_the_nearest_Cu_site_A": 0.01, "Bader_charge_e": -0.75}, "over_the_lowest_form_eV": {"r²SCAN": 0.0}}], "lowest_form_over_the_lowest_state_of_S_here_eV": {"r²SCAN": 0.0, "PBEsol": 0.0, "RPBE": 0.0}}, {"defect": "S in place of Cu, with one Cu vacancy", "searched": {"PET-MAD": {"starts": 20, "forms": 5, "paths": 9}, "r²SCAN": {"forms": 1, "paths": 2}}, "forms": [{"form": "A", "S": {"neighbours_A": {"Cu": [2.4, 2.4, 2.41, 2.41, 2.55, 2.58, 2.7, 2.71, 2.72, 2.72, 2.81]}, "next_atom_beyond_those_A": 3.39, "Voronoi_volume_A3": 13.1, "from_the_nearest_Cu_site_A": 0.29, "Bader_charge_e": -0.74}, "emptiest_Cu_site_before_it_was_emptied": {"neighbours_A": {"Cu": [2.53, 2.53, 2.53, 2.53, 2.53, 2.53, 2.53, 2.53, 2.53, 2.53, 2.53, 2.53]}, "next_atom_beyond_those_A": 3.58, "Voronoi_volume_A3": 11.4}, "nearest_atom_to_that_site_now_A": 2.24, "S_to_that_A": 2.24, "over_the_lowest_form_eV": {"r²SCAN": 0.0}}], "lowest_form_over_the_lowest_state_of_S_here_eV": {"r²SCAN": 0.73, "PBEsol": 0.87, "RPBE": 0.64}, "main_hops": [{"hop": 1, "between_forms": ["A", "A"], "atoms_that_move_A": [["S", 1.96]], "S_at_the_top": {"neighbours_A": {"Cu": [2.25, 2.26, 2.29, 2.29]}, "next_atom_beyond_those_A": 2.73, "Voronoi_volume_A3": 14.4, "Bader_charge_e": -0.71}, "top_over_its_two_ends_eV": {"r²SCAN": [0.2, 0.2]}, "top_over_the_lowest_form_eV": {"r²SCAN": 0.2}}, {"hop": 2, "between_forms": ["A", "A"], "atoms_that_move_A": [["Cu", 2.5]], "Cu_at_the_top": {"neighbours_A": {"S": [2.25], "Cu": [2.34, 2.36, 2.36, 2.75, 2.75, 2.75, 2.76]}, "next_atom_beyond_those_A": 3.29, "Voronoi_volume_A3": 14.5, "Bader_charge_e": 0.2}, "top_over_its_two_ends_eV": {"r²SCAN": [0.74, 0.74]}, "top_over_the_lowest_form_eV": {"r²SCAN": 0.74}}], "lowest_route_in_any_direction": {"hops_in_a_repeat": 4, "repeat_A": 2.53, "highest_hop": 2, "migration_barrier_eV": {"r²SCAN": 0.74, "PBEsol": 0.74, "RPBE": 0.64}}}, {"defect": "S as an interstitial, or on a site beside an interstitial Cu atom", "not_calculated": "The learned potential put this defect's forms, and any routes that it found, over 1 eV above another's."}], "at_the_boundary": [{"defect": "S on a site", "searched": {"PET-MAD": {"starts": 28, "forms": 12}, "r²SCAN": {"forms": 2}}, "forms": [{"form": "A", "S": {"height_A": 1.23, "neighbours_A": {"Cu": [2.27, 2.34, 2.37, 2.38, 2.41, 2.44, 2.59, 2.6]}, "next_atom_beyond_those_A": 2.96, "Voronoi_volume_A3": 12.4, "from_the_nearest_Cu_site_A": 0.09, "Bader_charge_e": -0.78}, "over_the_lowest_form_eV": {"r²SCAN": 0.0}}], "lowest_form_over_the_lowest_state_of_S_here_eV": {"r²SCAN": 0.0, "PBEsol": 0.0, "RPBE": 0.0}}, {"defect": "S in place of Cu, with one Cu vacancy", "searched": {"PET-MAD": {"starts": 256, "forms": 229, "paths": 434}, "r²SCAN": {"forms": 24, "paths": 14, "further_tops_looked_at": 17}}, "forms": [{"form": "A", "S": {"height_A": 1.25, "neighbours_A": {"Cu": [2.22, 2.35, 2.37, 2.37, 2.4, 2.4, 2.41]}, "next_atom_beyond_those_A": 2.95, "Voronoi_volume_A3": 12.1, "from_the_nearest_Cu_site_A": 0.11, "Bader_charge_e": -0.81}, "emptiest_Cu_site_before_it_was_emptied": {"height_A": 0.0, "neighbours_A": {"Cu": [2.37, 2.37, 2.38, 2.38, 2.38, 2.38, 2.43, 2.43, 2.54, 2.54]}, "next_atom_beyond_those_A": 3.29, "Voronoi_volume_A3": 10.8}, "nearest_atom_to_that_site_now_A": 2.19, "S_to_that_A": 2.43, "over_the_lowest_form_eV": {"r²SCAN": 0.0}}, {"form": "B", "S": {"height_A": 1.23, "neighbours_A": {"Cu": [2.25, 2.32, 2.35, 2.36, 2.4, 2.41, 2.59, 2.75, 2.9, 2.95]}, "next_atom_beyond_those_A": 3.31, "Voronoi_volume_A3": 12.2, "from_the_nearest_Cu_site_A": 0.08, "Bader_charge_e": -0.78}, "emptiest_Cu_site_before_it_was_emptied": {"height_A": 0.0, "neighbours_A": {"Cu": [2.37, 2.37, 2.38, 2.38, 2.38, 2.38, 2.43, 2.43, 2.54, 2.54]}, "next_atom_beyond_those_A": 3.29, "Voronoi_volume_A3": 10.8}, "nearest_atom_to_that_site_now_A": 2.03, "S_to_that_A": 4.35, "over_the_lowest_form_eV": {"r²SCAN": 0.36}}, {"form": "C", "S": {"height_A": 0.42, "neighbours_A": {"Cu": [2.27, 2.27, 2.31, 2.32, 2.32, 2.5, 2.58, 2.59]}, "next_atom_beyond_those_A": 3.2, "Voronoi_volume_A3": 12.5, "from_the_nearest_Cu_site_A": 1.8, "Bader_charge_e": -0.78}, "emptiest_Cu_site_before_it_was_emptied": {"height_A": 1.15, "neighbours_A": {"Cu": [2.31, 2.37, 2.43, 2.43, 2.43, 2.48, 2.55, 2.55, 2.65, 2.65]}, "next_atom_beyond_those_A": 3.39, "Voronoi_volume_A3": 11.9}, "nearest_atom_to_that_site_now_A": 1.95, "S_to_that_A": 1.95, "over_the_lowest_form_eV": {"r²SCAN": 0.48}}, {"form": "D", "S": {"height_A": 1.24, "neighbours_A": {"Cu": [2.26, 2.31, 2.33, 2.39, 2.39, 2.45, 2.53, 2.65]}, "next_atom_beyond_those_A": 2.94, "Voronoi_volume_A3": 12.3, "from_the_nearest_Cu_site_A": 0.13, "Bader_charge_e": -0.78}, "emptiest_Cu_site_before_it_was_emptied": {"height_A": 1.15, "neighbours_A": {"Cu": [2.31, 2.37, 2.43, 2.43, 2.43, 2.48, 2.55, 2.55, 2.65, 2.65]}, "next_atom_beyond_those_A": 3.39, "Voronoi_volume_A3": 11.9}, "nearest_atom_to_that_site_now_A": 2.01, "S_to_that_A": 3.49, "over_the_lowest_form_eV": {"r²SCAN": 0.51}}, {"form": "E", "S": {"height_A": 1.26, "neighbours_A": {"Cu": [2.27, 2.33, 2.36, 2.39, 2.4, 2.42, 2.5, 2.58]}, "next_atom_beyond_those_A": 3.0, "Voronoi_volume_A3": 12.4, "from_the_nearest_Cu_site_A": 0.18, "Bader_charge_e": -0.78}, "emptiest_Cu_site_before_it_was_emptied": {"height_A": 1.15, "neighbours_A": {"Cu": [2.31, 2.37, 2.43, 2.43, 2.43, 2.48, 2.55, 2.55, 2.65, 2.65]}, "next_atom_beyond_those_A": 3.39, "Voronoi_volume_A3": 11.9}, "nearest_atom_to_that_site_now_A": 1.51, "S_to_that_A": 3.52, "host_atoms_well_off_their_sites": 2, "over_the_lowest_form_eV": {"r²SCAN": 0.72}}, {"form": "F", "S": {"height_A": 2.7, "neighbours_A": {"Cu": [2.21, 2.32, 2.33, 2.36, 2.36, 2.42, 2.43, 2.58, 2.58]}, "next_atom_beyond_those_A": 2.94, "Voronoi_volume_A3": 11.0, "from_the_nearest_Cu_site_A": 0.52, "Bader_charge_e": -0.8}, "emptiest_Cu_site_before_it_was_emptied": {"height_A": 0.0, "neighbours_A": {"Cu": [2.37, 2.37, 2.38, 2.38, 2.38, 2.38, 2.43, 2.43, 2.54, 2.54]}, "next_atom_beyond_those_A": 3.29, "Voronoi_volume_A3": 10.8}, "nearest_atom_to_that_site_now_A": 1.82, "S_to_that_A": 5.16, "host_atoms_well_off_their_sites": 3, "over_the_lowest_form_eV": {"r²SCAN": 0.86}}, {"form": "G", "S": {"height_A": 1.96, "neighbours_A": {"Cu": [2.26, 2.34, 2.4, 2.43, 2.47, 2.54, 2.58, 2.64, 2.79, 2.81]}, "next_atom_beyond_those_A": 3.29, "Voronoi_volume_A3": 12.4, "from_the_nearest_Cu_site_A": 0.19, "Bader_charge_e": -0.76}, "emptiest_Cu_site_before_it_was_emptied": {"height_A": 1.53, "neighbours_A": {"Cu": [2.38, 2.38, 2.48, 2.48, 2.48, 2.52, 2.55, 2.55, 2.59, 2.59, 2.65]}, "next_atom_beyond_those_A": 3.06, "Voronoi_volume_A3": 11.8}, "nearest_atom_to_that_site_now_A": 1.96, "S_to_that_A": 2.5, "over_the_lowest_form_eV": {"r²SCAN": 1.05}}, {"form": "H", "S": {"height_A": 2.13, "neighbours_A": {"Cu": [2.27, 2.33, 2.38, 2.42, 2.44, 2.46, 2.51]}, "next_atom_beyond_those_A": 2.85, "Voronoi_volume_A3": 12.3, "from_the_nearest_Cu_site_A": 0.31, "Bader_charge_e": -0.77}, "emptiest_Cu_site_before_it_was_emptied": {"height_A": 1.53, "neighbours_A": {"Cu": [2.38, 2.38, 2.48, 2.48, 2.48, 2.52, 2.55, 2.55, 2.59, 2.59, 2.65]}, "next_atom_beyond_those_A": 3.06, "Voronoi_volume_A3": 11.8}, "nearest_atom_to_that_site_now_A": 1.53, "S_to_that_A": 4.44, "host_atoms_well_off_their_sites": 2, "over_the_lowest_form_eV": {"r²SCAN": 1.13}}, {"form": "I", "S": {"height_A": 1.64, "neighbours_A": {"Cu": [2.2, 2.21, 2.29, 2.32, 2.37, 2.42, 2.61]}, "next_atom_beyond_those_A": 2.86, "Voronoi_volume_A3": 12.7, "from_the_nearest_Cu_site_A": 1.06, "Bader_charge_e": -0.78}, "emptiest_Cu_site_before_it_was_emptied": {"height_A": 1.85, "neighbours_A": {"Cu": [2.37, 2.43, 2.43, 2.49, 2.56, 2.56, 2.59, 2.59, 2.59, 2.59, 2.62, 2.85]}, "next_atom_beyond_those_A": 3.44, "Voronoi_volume_A3": 11.7}, "nearest_atom_to_that_site_now_A": 1.81, "S_to_that_A": 1.81, "over_the_lowest_form_eV": {"r²SCAN": 1.14}}], "lowest_form_over_the_lowest_state_of_S_here_eV": {"r²SCAN": 0.04, "PBEsol": 0.08, "RPBE": 0.02}, "main_hops": [{"hop": 1, "between_forms": ["C", "D"], "atoms_that_move_A": [["S", 1.91]], "S_at_the_top": {"height_A": 0.7, "neighbours_A": {"Cu": [2.22, 2.23, 2.24, 2.31, 2.48, 2.55]}, "next_atom_beyond_those_A": 2.86, "Voronoi_volume_A3": 13.1, "Bader_charge_e": -0.76}, "top_over_its_two_ends_eV": {"r²SCAN": [0.14, 0.11]}, "top_over_the_lowest_form_eV": {"r²SCAN": 0.62}}, {"hop": 2, "between_forms": ["E", "D"], "atoms_that_move_A": [["Cu", 1.53]], "Cu_at_the_top": {"height_A": 1.01, "neighbours_A": {"Cu": [2.29, 2.34, 2.4, 2.43, 2.53, 2.61, 2.65, 2.79, 2.85]}, "next_atom_beyond_those_A": 3.01, "Voronoi_volume_A3": 13.3, "Bader_charge_e": 0.05}, "top_over_its_two_ends_eV": {"r²SCAN": [0.07, 0.28]}, "top_over_the_lowest_form_eV": {"r²SCAN": 0.79}}, {"hop": 3, "between_forms": ["B", "E"], "atoms_that_move_A": [["Cu", 1.86], ["Cu", 1.56], ["Cu", 0.93]], "Cu_at_the_top": {"height_A": 0.43, "neighbours_A": {"Cu": [2.37, 2.37, 2.38, 2.45, 2.46, 2.55, 2.62, 2.7, 2.8, 2.8, 2.94]}, "next_atom_beyond_those_A": 3.15, "Voronoi_volume_A3": 12.7, "Bader_charge_e": 0.03}, "top_over_its_two_ends_eV": {"r²SCAN": [0.48, 0.13]}, "top_over_the_lowest_form_eV": {"r²SCAN": 0.85}}, {"hop": 4, "between_forms": ["one that isn't listed", "one that isn't listed"], "atoms_that_move_A": [["Cu", 1.72], ["Cu", 1.68], ["S", 0.92], ["Cu", 0.87], ["Cu", 0.81]], "S_at_the_top": {"height_A": 1.94, "neighbours_A": {"Cu": [2.29, 2.31, 2.31, 2.37, 2.39, 2.46]}, "next_atom_beyond_those_A": 2.88, "Voronoi_volume_A3": 13.0, "Bader_charge_e": -0.73}, "top_over_the_lowest_form_eV": {"r²SCAN": 1.27}}, {"hop": 5, "between_forms": ["one that isn't listed", "I"], "atoms_that_move_A": [["S", 2.24], ["Cu", 2.15]], "S_at_the_top": {"height_A": 1.71, "neighbours_A": {"Cu": [2.3, 2.34, 2.35, 2.37, 2.39, 2.4, 2.41]}, "next_atom_beyond_those_A": 2.77, "Voronoi_volume_A3": 11.9, "Bader_charge_e": -0.77}, "top_over_the_lowest_form_eV": {"r²SCAN": 1.29}}, {"hop": 6, "between_forms": ["G", "I"], "atoms_that_move_A": [["S", 1.7]], "S_at_the_top": {"height_A": 1.8, "neighbours_A": {"Cu": [2.19, 2.19, 2.25, 2.28, 2.49, 2.59]}, "next_atom_beyond_those_A": 2.9, "Voronoi_volume_A3": 13.5, "Bader_charge_e": -0.75}, "top_over_its_two_ends_eV": {"r²SCAN": [0.26, 0.18]}, "top_over_the_lowest_form_eV": {"r²SCAN": 1.31}}, {"hop": 7, "between_forms": ["F", "H"], "atoms_that_move_A": [["Cu", 1.72], ["Cu", 1.53], ["Cu", 1.14], ["Cu", 0.8]], "Cu_at_the_top": {"height_A": 0.94, "neighbours_A": {"Cu": [2.28, 2.33, 2.34, 2.43, 2.5, 2.55, 2.55, 2.6]}, "next_atom_beyond_those_A": 3.02, "Voronoi_volume_A3": 12.6, "Bader_charge_e": -0.02}, "top_over_its_two_ends_eV": {"r²SCAN": [0.5, 0.24]}, "top_over_the_lowest_form_eV": {"r²SCAN": 1.37}}], "lowest_route_along_[001]": {"hops_in_a_repeat": 12, "repeat_A": {"[001]": 3.58, "[1-40]": 0.0}, "highest_hop": 3, "migration_barrier_eV": {"r²SCAN": 0.85, "PBEsol": 0.84, "RPBE": 0.72}}, "lowest_route_along_[1-40]": {"hops_in_a_repeat": 15, "repeat_A": {"[001]": 1.79, "[1-40]": 7.37}, "highest_hop": 7, "migration_barrier_eV": {"r²SCAN": 1.37, "PBEsol": 1.37, "RPBE": 1.15}}}, {"defect": "S as an interstitial, or on a site beside an interstitial Cu atom", "searched": {"PET-MAD": {"starts": 162, "forms": 88, "paths": 710}, "r²SCAN": {"forms": 13, "paths": 13, "further_tops_looked_at": 29}}, "forms": [{"form": "A", "S": {"height_A": 0.87, "neighbours_A": {"Cu": [2.26, 2.28, 2.29, 2.32, 2.4, 2.46, 2.52]}, "next_atom_beyond_those_A": 3.0, "Voronoi_volume_A3": 12.3, "from_the_nearest_Cu_site_A": 0.79, "Bader_charge_e": -0.75}, "Cu_atom_farthest_off_a_site": {"height_A": 0.4, "neighbours_A": {"Cu": [2.34, 2.36, 2.38, 2.41, 2.45, 2.48, 2.49, 2.54, 2.74], "S": [2.4]}, "next_atom_beyond_those_A": 3.1, "Voronoi_volume_A3": 11.4, "from_the_nearest_Cu_site_A": 1.75}, "S_to_that_A": 2.4, "host_atoms_well_off_their_sites": 1, "over_the_lowest_form_eV": {"r²SCAN": 0.0}}, {"form": "B", "S": {"height_A": 1.2, "neighbours_A": {"Cu": [2.3, 2.31, 2.32, 2.32, 2.33, 2.35]}, "next_atom_beyond_those_A": 2.81, "Voronoi_volume_A3": 12.5, "from_the_nearest_Cu_site_A": 0.9, "Bader_charge_e": -0.75}, "Cu_atom_farthest_off_a_site": {"height_A": 0.23, "neighbours_A": {"Cu": [2.31, 2.32, 2.33, 2.36, 2.37, 2.38, 2.39, 2.46, 2.51, 2.54]}, "next_atom_beyond_those_A": 3.1, "Voronoi_volume_A3": 10.4, "from_the_nearest_Cu_site_A": 1.93}, "S_to_that_A": 4.38, "host_atoms_well_off_their_sites": 1, "over_the_lowest_form_eV": {"r²SCAN": 0.67}}, {"form": "C", "S": {"height_A": 1.6, "neighbours_A": {"Cu": [2.18, 2.3, 2.33, 2.35, 2.36, 2.36, 2.38]}, "next_atom_beyond_those_A": 2.77, "Voronoi_volume_A3": 11.3, "from_the_nearest_Cu_site_A": 1.05, "Bader_charge_e": -0.82}, "Cu_atom_farthest_off_a_site": {"height_A": 0.57, "neighbours_A": {"Cu": [2.31, 2.36, 2.44, 2.44, 2.46, 2.49, 2.49, 2.51, 2.54, 2.58]}, "next_atom_beyond_those_A": 3.07, "Voronoi_volume_A3": 11.4, "from_the_nearest_Cu_site_A": 1.52}, "S_to_that_A": 4.34, "host_atoms_well_off_their_sites": 7, "over_the_lowest_form_eV": {"r²SCAN": 0.8}}], "lowest_form_over_the_lowest_state_of_S_here_eV": {"r²SCAN": 0.2, "PBEsol": 0.18, "RPBE": 0.17}, "main_hops": [{"hop": 1, "between_forms": ["one that isn't listed", "one that isn't listed"], "atoms_that_move_A": [["Cu", 1.88]], "Cu_at_the_top": {"height_A": 0.77, "neighbours_A": {"S": [2.17], "Cu": [2.31, 2.35, 2.36, 2.41, 2.6, 2.61, 2.68]}, "next_atom_beyond_those_A": 2.87, "Voronoi_volume_A3": 12.4, "Bader_charge_e": 0.14}, "top_over_the_lowest_form_eV": {"r²SCAN": 0.41}}, {"hop": 2, "between_forms": ["A", "A"], "atoms_that_move_A": [["S", 2.2], ["Cu", 1.66], ["Cu", 1.66]], "S_at_the_top": {"height_A": 0.44, "neighbours_A": {"Cu": [2.24, 2.28, 2.3, 2.31, 2.35, 2.37, 2.53, 2.64, 2.71]}, "next_atom_beyond_those_A": 3.01, "Voronoi_volume_A3": 11.2, "Bader_charge_e": -0.78}, "top_over_its_two_ends_eV": {"r²SCAN": [0.41, 0.41]}, "top_over_the_lowest_form_eV": {"r²SCAN": 0.41}}, {"hop": 3, "between_forms": ["one that isn't listed", "one that isn't listed"], "atoms_that_move_A": [["Cu", 1.61], ["S", 1.1], ["Cu", 1.07]], "S_at_the_top": {"height_A": 1.7, "neighbours_A": {"Cu": [2.2, 2.26, 2.28, 2.34, 2.35, 2.42, 2.46]}, "next_atom_beyond_those_A": 2.75, "Voronoi_volume_A3": 11.2, "Bader_charge_e": -0.79}, "top_over_the_lowest_form_eV": {"r²SCAN": 1.17}}, {"hop": 4, "between_forms": ["C", "B"], "atoms_that_move_A": [["S", 2.34], ["Cu", 1.86], ["Cu", 1.41], ["Cu", 1.1], ["Cu", 0.9]], "S_at_the_top": {"height_A": 1.71, "neighbours_A": {"Cu": [2.22, 2.23, 2.28, 2.35, 2.45, 2.45, 2.46]}, "next_atom_beyond_those_A": 2.88, "Voronoi_volume_A3": 12.3, "Bader_charge_e": -0.79}, "top_over_its_two_ends_eV": {"r²SCAN": [0.4, 0.53]}, "top_over_the_lowest_form_eV": {"r²SCAN": 1.2}}], "lowest_route_along_[001]": {"hops_in_a_repeat": 5, "repeat_A": {"[001]": 3.58, "[1-40]": 0.0}, "highest_hop": 2, "migration_barrier_eV": {"r²SCAN": 0.41, "PBEsol": 0.47, "RPBE": 0.34}}, "lowest_route_along_[1-40]": {"highest_hop": 4, "migration_barrier_eV": {"r²SCAN": 1.2, "PBEsol": 1.26, "RPBE": 1.03}}}], "result": {"in the perfect crystal": {"carried_in_r²SCAN_by": "S in place of Cu, with one Cu vacancy", "activation_energy_eV": {"r²SCAN": 1.47, "PBEsol": 1.61, "RPBE": 1.28}}, "along [001]": {"carried_in_r²SCAN_by": "S as an interstitial, or on a site beside an interstitial Cu atom", "activation_energy_eV": {"r²SCAN": 0.61, "PBEsol": 0.64, "RPBE": 0.51}}, "along [1-40]": {"carried_in_r²SCAN_by": "S in place of Cu, with one Cu vacancy", "activation_energy_eV": {"r²SCAN": 1.4, "PBEsol": 1.43, "RPBE": 1.17}}, "segregation_energy_eV_negative_if_bound": {"r²SCAN": -1.04, "PBEsol": -0.94, "RPBE": -0.86}, "easiest_top_over_the_lowest_state_in_the_perfect_crystal_eV": {"r²SCAN": -0.43, "PBEsol": -0.29, "RPBE": -0.36}, "easiest_direction_less_the_perfect_crystal_eV": {"r²SCAN": -0.86, "PBEsol": -0.97, "RPBE": -0.77}, "agreement": "The methods agree on the sign. In r²SCAN, PBEsol and RPBE the activation energy is lower along the boundary. They span 0.20 eV, or 21% of the largest.", "with_the_segregation_energy_counted": {"about": "That difference plus the segregation energy is the change in the activation energy of the flux of S, while it's dilute and in equilibrium with the perfect crystal. A strongly bound one soon fills its sites, and then gains less.", "easiest_direction_less_the_perfect_crystal_eV": {"r²SCAN": -1.9, "PBEsol": -1.91, "RPBE": -1.64}, "agreement": "The methods agree on the sign. In r²SCAN, PBEsol and RPBE that flux has a lower activation energy along the boundary. They span 0.27 eV, or 14% of the largest."}, "log10_rates": {"about": "The common logarithm of (kT/h) exp(−E/kT), per second, with that activation energy as E. The prefactor is assumed, and entropies and correlation are left out, so it may be off by a few powers of ten.", "at_100_C": {"easiest direction": {"r²SCAN": 4.7, "PBEsol": 4.2, "RPBE": 6.0, "spread": 1.8}, "perfect crystal": {"r²SCAN": -7.0, "PBEsol": -8.9, "RPBE": -4.4, "spread": 4.5}}, "at_400_C": {"easiest direction": {"r²SCAN": 8.6, "PBEsol": 8.4, "RPBE": 9.3, "spread": 0.9}, "perfect crystal": {"r²SCAN": 2.1, "PBEsol": 1.1, "RPBE": 3.6, "spread": 2.5}}}}, "structures": {"of": "S as an interstitial, or on a site beside an interstitial Cu atom, at the boundary, relaxed in r²SCAN", "cell_A": [[5.3635, -7.3714, 0.0], [5.3635, 7.3714, 0.0], [0.0, 0.0, 23.923]], "boundary_at_z_A": 11.96, "symbols": "Cu Cu Cu Cu Cu Cu Cu Cu Cu Cu Cu Cu Cu Cu Cu Cu Cu Cu Cu Cu Cu Cu Cu Cu Cu Cu Cu Cu Cu Cu Cu Cu Cu Cu Cu Cu Cu Cu Cu Cu Cu Cu Cu Cu Cu Cu Cu Cu Cu Cu Cu Cu Cu Cu Cu Cu Cu Cu Cu Cu Cu Cu Cu Cu Cu Cu Cu Cu Cu Cu Cu Cu Cu Cu Cu Cu Cu Cu Cu Cu Cu Cu Cu Cu Cu Cu Cu Cu Cu Cu Cu Cu Cu Cu Cu Cu Cu Cu Cu Cu Cu Cu Cu Cu Cu Cu Cu Cu Cu Cu Cu Cu Cu Cu Cu Cu Cu Cu Cu Cu Cu Cu Cu Cu Cu Cu Cu Cu Cu Cu Cu Cu Cu Cu Cu Cu Cu Cu Cu Cu Cu Cu Cu Cu Cu Cu Cu Cu Cu Cu Cu Cu Cu Cu Cu Cu Cu Cu Cu Cu Cu Cu S", "lowest_form_A": [[1.79, 3.15, 0.0], [0.0, 5.0, 0.0], [1.79, 6.81, 0.0], [0.0, 1.58, 1.15], [0.0, 7.17, 1.53], [1.79, 5.32, 1.85], [1.79, 5.32, 22.07], [0.0, 7.17, 22.39], [0.0, 1.58, 22.77], [5.36, 3.15, 0.0], [3.58, 5.0, 0.0], [5.36, 6.81, 0.0], [3.58, 1.58, 1.15], [3.58, 7.17, 1.53], [5.36, 5.32, 1.85], [5.36, 5.32, 22.07], [3.58, 7.17, 22.39], [3.58, 1.58, 22.77], [8.94, 3.15, 0.0], [7.15, 5.0, 0.0], [8.94, 6.81, 0.0], [7.15, 1.58, 1.15], [7.15, 7.17, 1.53], [8.94, 5.32, 1.85], [8.94, 5.32, 22.07], [7.15, 7.17, 22.39], [7.15, 1.58, 22.77], [0.0, 3.72, 2.18], [1.79, 2.03, 2.71], [0.0, 0.21, 3.19], [0.01, 5.83, 3.6], [1.81, 4.14, 4.01], [0.02, 2.43, 4.41], [1.81, 0.69, 4.85], [1.81, 6.3, 5.33], [0.04, 4.57, 5.75], [1.82, 2.87, 6.17], [0.05, 1.15, 6.57], [0.02, 6.76, 7.04], [1.83, 5.03, 7.5], [0.05, 3.3, 7.92], [1.84, 1.65, 8.36], [1.82, 7.24, 8.72], [1.94, 3.83, 9.8], [0.1, 2.17, 10.14], [1.83, 0.3, 10.42], [3.42, 5.91, 11.56], [-0.16, 4.04, 12.34], [1.74, 2.26, 12.05], [-0.06, 0.5, 11.94], [1.72, 5.69, 13.25], [1.75, 0.12, 13.51], [-0.05, 1.94, 13.86], [1.76, 3.53, 14.27], [-0.06, 5.29, 14.79], [1.78, 7.09, 15.24], [1.76, 1.45, 15.64], [-0.03, 3.17, 16.04], [1.78, 4.9, 16.44], [-0.02, 6.65, 16.92], [-0.02, 1.03, 17.36], [1.77, 2.77, 17.77], [-0.01, 4.5, 18.18], [1.78, 6.22, 18.6], [1.78, 0.61, 19.06], [-0.01, 2.37, 19.51], [1.78, 4.09, 19.92], [-0.01, 5.79, 20.32], [-0.0, 0.17, 20.74], [1.78, 1.99, 21.2], [-0.0, 3.7, 21.74], [3.58, 3.72, 2.18], [5.37, 2.02, 2.72], [3.58, 0.2, 3.19], [3.58, 5.84, 3.6], [5.37, 4.14, 4.01], [3.59, 2.43, 4.41], [5.37, 0.68, 4.87], [5.38, 6.31, 5.32], [3.6, 4.58, 5.76], [5.36, 2.85, 6.16], [3.59, 1.14, 6.59], [3.61, 6.78, 7.03], [5.4, 5.01, 7.47], [3.61, 3.32, 7.95], [5.35, 1.58, 8.33], [5.46, 7.26, 8.71], [3.7, 5.52, 9.16], [5.38, 3.7, 9.74], [3.6, 2.09, 10.17], [5.32, 0.22, 10.39], [5.67, 5.79, 10.78], [3.66, 3.76, 12.44], [5.48, 2.24, 11.98], [3.58, 0.56, 12.0], [5.35, 5.68, 13.11], [5.37, 0.15, 13.55], [3.57, 1.88, 13.96], [5.41, 3.54, 14.24], [3.58, 5.26, 14.74], [5.35, 7.09, 15.2], [5.37, 1.46, 15.65], [3.57, 3.17, 16.05], [5.36, 4.89, 16.45], [3.57, 6.65, 16.89], [3.56, 1.03, 17.36], [5.36, 2.77, 17.78], [3.56, 4.49, 18.18], [5.36, 6.23, 18.6], [5.36, 0.61, 19.06], [3.57, 2.37, 19.51], [5.35, 4.09, 19.92], [3.57, 5.79, 20.33], [3.57, 0.17, 20.74], [5.36, 1.99, 21.2], [3.57, 3.7, 21.74], [7.15, 3.72, 2.18], [8.94, 2.02, 2.72], [7.16, 0.21, 3.19], [7.16, 5.84, 3.6], [8.95, 4.14, 4.0], [7.15, 2.43, 4.41], [8.95, 0.68, 4.87], [8.96, 6.3, 5.32], [7.17, 4.58, 5.75], [8.96, 2.86, 6.12], [7.15, 1.13, 6.57], [7.18, 6.78, 7.0], [8.97, 4.97, 7.46], [7.14, 3.26, 7.9], [8.97, 1.64, 8.23], [8.93, 7.21, 8.72], [7.22, 5.4, 9.07], [8.92, 3.65, 9.74], [7.12, 2.06, 10.09], [9.02, 0.48, 10.24], [8.79, 5.78, 10.82], [7.2, 4.14, 12.13], [8.89, 2.29, 11.98], [7.2, 0.43, 11.89], [8.9, 5.77, 13.16], [8.92, 0.11, 13.56], [7.16, 1.9, 13.84], [8.89, 3.59, 14.21], [7.12, 5.3, 14.74], [8.92, 7.09, 15.23], [8.93, 1.47, 15.63], [7.15, 3.16, 16.03], [8.91, 4.89, 16.46], [7.13, 6.65, 16.91], [7.15, 1.03, 17.37], [8.93, 2.77, 17.78], [7.14, 4.49, 18.18], [8.93, 6.23, 18.61], [8.94, 0.61, 19.06], [7.15, 2.37, 19.52], [8.93, 4.09, 19.92], [7.14, 5.79, 20.33], [7.15, 0.17, 20.73], [8.94, 1.99, 21.2], [7.15, 3.7, 21.74], [-0.06, 5.42, 9.13], [1.1, 5.53, 11.09]], "top_of_the_easiest_route_A": [[1.79, 3.15, 0.0], [0.0, 5.0, 0.0], [1.79, 6.81, 0.0], [0.0, 1.58, 1.15], [0.0, 7.17, 1.53], [1.79, 5.32, 1.85], [1.79, 5.32, 22.07], [0.0, 7.17, 22.39], [0.0, 1.58, 22.77], [5.36, 3.15, 0.0], [3.58, 5.0, 0.0], [5.36, 6.81, 0.0], [3.58, 1.58, 1.15], [3.58, 7.17, 1.53], [5.36, 5.32, 1.85], [5.36, 5.32, 22.07], [3.58, 7.17, 22.39], [3.58, 1.58, 22.77], [8.94, 3.15, 0.0], [7.15, 5.0, 0.0], [8.94, 6.81, 0.0], [7.15, 1.58, 1.15], [7.15, 7.17, 1.53], [8.94, 5.32, 1.85], [8.94, 5.32, 22.07], [7.15, 7.17, 22.39], [7.15, 1.58, 22.77], [-0.0, 3.72, 2.18], [1.79, 2.02, 2.71], [-0.0, 0.2, 3.19], [0.01, 5.83, 3.6], [1.79, 4.13, 4.0], [0.0, 2.42, 4.41], [1.79, 0.68, 4.85], [1.79, 6.29, 5.34], [0.02, 4.57, 5.76], [1.79, 2.85, 6.16], [-0.0, 1.14, 6.57], [0.01, 6.75, 7.06], [1.81, 5.0, 7.54], [0.01, 3.3, 7.93], [1.78, 1.61, 8.29], [1.85, 7.21, 8.72], [1.83, 3.67, 9.74], [-0.04, 2.13, 10.13], [1.74, 0.37, 10.35], [1.93, 5.83, 10.76], [0.12, 3.87, 12.46], [1.92, 2.32, 11.99], [0.02, 0.6, 11.98], [1.89, 5.72, 13.13], [1.81, 0.12, 13.51], [0.03, 1.93, 13.93], [1.86, 3.58, 14.26], [0.05, 5.3, 14.78], [1.8, 7.11, 15.2], [1.81, 1.47, 15.63], [0.02, 3.19, 16.05], [1.81, 4.92, 16.46], [0.01, 6.67, 16.9], [0.01, 1.05, 17.35], [1.8, 2.78, 17.78], [0.0, 4.51, 18.18], [1.79, 6.24, 18.61], [1.79, 0.62, 19.06], [0.0, 2.38, 19.51], [1.79, 4.1, 19.92], [-0.0, 5.8, 20.33], [0.0, 0.18, 20.74], [1.79, 2.0, 21.2], [0.0, 3.71, 21.74], [3.58, 3.72, 2.18], [5.36, 2.01, 2.72], [3.58, 0.2, 3.19], [3.57, 5.83, 3.6], [5.36, 4.13, 4.01], [3.58, 2.42, 4.41], [5.37, 0.66, 4.88], [5.36, 6.3, 5.31], [3.56, 4.56, 5.74], [5.37, 2.83, 6.14], [3.58, 1.12, 6.58], [3.59, 6.74, 7.03], [5.33, 4.97, 7.43], [3.59, 3.27, 7.9], [5.37, 1.59, 8.28], [5.36, 7.22, 8.7], [3.68, 5.37, 9.23], [5.42, 3.66, 9.76], [3.6, 2.07, 10.09], [5.44, 0.39, 10.32], [5.58, 5.81, 10.81], [3.66, 4.24, 11.81], [5.32, 2.32, 11.99], [3.58, 0.49, 11.92], [5.31, 5.77, 13.13], [5.38, 0.16, 13.54], [3.59, 1.92, 13.86], [5.31, 3.61, 14.21], [3.59, 5.33, 14.77], [5.37, 7.12, 15.21], [5.36, 1.48, 15.62], [3.59, 3.18, 16.04], [5.36, 4.92, 16.45], [3.58, 6.68, 16.91], [3.58, 1.04, 17.36], [5.37, 2.78, 17.78], [3.58, 4.5, 18.19], [5.37, 6.24, 18.6], [5.37, 0.62, 19.06], [3.58, 2.38, 19.52], [5.37, 4.1, 19.92], [3.58, 5.8, 20.33], [3.58, 0.17, 20.73], [5.36, 2.0, 21.2], [3.58, 3.71, 21.74], [7.15, 3.72, 2.19], [8.94, 2.02, 2.72], [7.15, 0.2, 3.2], [7.15, 5.83, 3.6], [8.94, 4.13, 4.01], [7.16, 2.42, 4.41], [8.94, 0.67, 4.86], [8.95, 6.3, 5.32], [7.16, 4.57, 5.75], [8.95, 2.84, 6.16], [7.17, 1.11, 6.57], [7.15, 6.78, 6.98], [8.96, 5.0, 7.46], [7.15, 3.25, 7.88], [8.96, 1.58, 8.33], [8.9, 7.2, 8.76], [7.08, 5.42, 8.97], [8.89, 3.73, 9.67], [7.22, 2.07, 10.1], [9.01, 0.22, 10.43], [8.2, 5.68, 10.96], [7.03, 4.06, 12.36], [8.92, 2.36, 11.99], [7.2, 0.58, 11.97], [8.91, 5.7, 13.23], [8.95, 0.17, 13.53], [7.13, 1.97, 13.89], [8.94, 3.56, 14.26], [7.12, 5.29, 14.75], [8.95, 7.11, 15.22], [8.94, 1.48, 15.64], [7.14, 3.19, 16.04], [8.94, 4.91, 16.43], [7.15, 6.66, 16.9], [7.15, 1.05, 17.36], [8.94, 2.79, 17.77], [7.15, 4.51, 18.18], [8.94, 6.23, 18.6], [8.94, 0.63, 19.06], [7.16, 2.38, 19.51], [8.94, 4.1, 19.92], [7.15, 5.8, 20.33], [7.15, 0.18, 20.74], [8.94, 2.0, 21.2], [7.15, 3.71, 21.74], [-0.03, 5.43, 9.2], [-0.29, 5.86, 11.52]]}, "notes_on_the_results": {"doubts": ["For S as an interstitial, or on a site beside an interstitial Cu atom, at the boundary: its highest hop along [1-40] moves 5 atoms at once, by 7.6 Å in all, in a cell only 9.1 Å wide, so its barrier may depend on that width."]}, "run_times": ["search for forms and paths on the learned potential PET-MAD, 22 runs (107 to 163 atoms): 2 to 5,277 s each on 8 vCPUs (AMD EPYC, Intel Xeon).", "search for forms and paths on the learned potential PET-MAD, 2 runs (161 to 163 atoms): 4,592 to 8,666 s each on 16 vCPUs (AMD EPYC).", "force constants on the learned potential PET-MAD, from which DFT's optimiser starts, 21 runs (161 to 163 atoms): 48 to 254 s each on 8 vCPUs (AMD EPYC, Intel Xeon).", "r²SCAN relaxations of forms, paths and saddles in the DFT code, 32 runs (161 to 163 atoms): 9 to 115 s each on one H100.", "r²SCAN single point, with a search for lower electronic states, in the DFT code, 25 runs (107 to 163 atoms): 41 to 68 s each on one H100.", "PBEsol stresses of the perfect crystal, for its lattice, in the DFT code (1 atoms): 4 s on 16 vCPUs (AMD EPYC).", "PBEsol single point, with a search for lower electronic states, in the DFT code, 11 runs (161 to 163 atoms): 26 to 35 s each on one H100.", "RPBE stresses of the perfect crystal, for its lattice, in the DFT code (1 atoms): 5 s on 16 vCPUs (AMD EPYC).", "RPBE single point, with a search for lower electronic states, in the DFT code, 11 runs (161 to 163 atoms): 27 to 37 s each on one H100.", "r²SCAN single point, with a search for lower electronic states, in the DFT code, 4 runs (107 to 162 atoms): 30 to 60 s each on one H200.", "PBEsol single point, with a search for lower electronic states, in the DFT code (162 atoms): 26 s on one H200.", "RPBE single point, with a search for lower electronic states, in the DFT code (162 atoms): 27 s on one H200.", "r²SCAN relaxations of forms, paths and saddles in the DFT code, 4 runs (107 to 108 atoms): 102 to 197 s each on 8 vCPUs (AMD EPYC).", "PBEsol single point, with a search for lower electronic states, in the DFT code, 4 runs (107 to 108 atoms): 311 to 346 s each on 8 vCPUs (AMD EPYC).", "RPBE single point, with a search for lower electronic states, in the DFT code, 4 runs (107 to 108 atoms): 335 to 354 s each on 8 vCPUs (AMD EPYC).", "r²SCAN single point, with a search for lower electronic states, in the DFT code (108 atoms): 371 s on 16 vCPUs (AMD EPYC)."]}